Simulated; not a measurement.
{"series": "Thermal ALD on Co(0001) with CH3CH2I and then H2", "what_changes": "the metal's precursor", "about": "These values are gathered from the members' own records, and the series may have further members that aren't given here. A pair of members is compared in the methods that have both. The methods disagree on it if two put it in opposite orders, each by more than any stated margin, and it's otherwise too close to tell if one is within that margin. Signs are counted likewise. A percentage is null where the mean size is within the margin. Agreement between methods doesn't show that they're right.", "quantities": [{"quantity": "the lowest temperature at which the film grows, limited or not, in K", "methods_and_checks": ["Our own mean-field simulations of thermal ALD on one face of the film, every 25 °C from 50 to 650 °C, with rate constants from plane-wave DFT: rev-vdW-DF2's structures and vibrations, and each functional's single points. Doses are 10 Pa of the precursor for 2 s and 100 Pa of each co-reactant for 10 s. optB88-vdW is close kin to rev-vdW-DF2, and RPBE has no dispersion, which can give a molecule a false barrier to landing. The model has only the film's own surface and buries free carbon only where a quantity says so, so it can miss the decomposition that ends a real window. It assumes that by-products never return, so that an uphill cycle can run, that a dose of Si or B limits itself, and that just one layer of a compound film can react in a cycle, and mixes freely. It also assumes that H and a co-reactant's own species don't crowd the precursor's, though in DFT's layers they do. Many windows rest on that, so a note gives rev-vdW-DF2's value with shared crowding where it differs. Each cycle has its own list of steps, whose choice can change a carbon-bearing precursor's growth hundreds of times, and decide whether there is any. A full layer can jam, since a step's products need their whole size in it, which can give a false lack of growth. Growth can be very sensitive to those sizes: making one residue 7% smaller cut one cycle's a hundredfold, and giving fragments that differ only in H their own sizes, in place of one, moved some onsets by over 200 K, in several functionals alike. Growth counts as the film's where it's near its composition, the precursor doesn't go on depositing with its residues, and no one foreign solid stays favoured, with over one atom a nm² of its foreign elements on the face, through all the doses (in unlimited growth, the precursor's) of the last cycle, or of most of the last ones where they swing. One usually is after some dose, so a real film may be impure. Growth doesn't count as self-limited where a longer dose of the precursor, or of a co-reactant with Al or Zn, was found to raise the deposit steeply, to several layers. All four functionals put every checked deposition from a halide, a carbonyl or RuO4 too far uphill, by about half of its enthalpy's mean size, so a lack of growth, or etching, may be false even where they agree. This model missed our pass mark against published processes (70% of each outcome right, and temperatures within 50 K, better than guessing their median and 75% in order). So did an earlier version, whose cases guided its changes. It ran at its own doses, on flat faces, and is fitted to no case, but wasn't built blind to any. Growth counted, self-limited or not, at any temperature that the paper tried, unless one foreign solid stayed favoured. The figures are rev-vdW-DF2's. Its new cases are too few for a pass. Of 6 processes that grew the metal, it grew it in 3, but all of those are just old cases with one more dose. In 6 that grew an oxide or a nitride, it grew no metal, but nothing else either. For 7 precursors, its temperatures of decomposition were a mean 219 K from the published ones (42% of the absolute temperature; +162 K with its sign), or 120 K (23%; +40 K) if their carbon can become graphite, against 85 K for guessing their median. Many of the published ones are only upper bounds, and one is disputed. On the old cases, which are no test of the changes, it grew the metal in 19 of the 24 that did (RPBE in 4, and rev-vdW-DF2 in 2 if every adsorbate crowds every other), and wrongly in 3 of the 11 that didn't. It was off by 78 K (16%; +58 K) in 18 lowest reported temperatures of growth, against 47 K for guessing, and by 267 K (50%; +255 K) in 8 of decomposition, or 126 K (24%; +37 K) with graphite, against 86 K. Temperatures outside 50 to 650 °C count as those ends, and without graphite 9 of the 15 precursors didn't decompose below 650 °C. Most of the processes that grew the metal burn the ligands of Ru, Rh or Ir, and none confirms the model's growth from a chloride, or of a silicide or an aluminide. The model also missed our pass mark on published processes for Co, Cu, Ni, Pt, W and four nitrides, with no silicide or aluminide among them. They were listed beforehand, but the model was then changed after runs on closely related cycles, and a few weren't calculated. In rev-vdW-DF2 it grew the metal in 13 of 15 that did (7 if every adsorbate crowds every other, and 4 in RPBE), though two of those were only a Cu precursor's own decomposition. The count stayed at 13 until more of nitrogen's steps were added, which made it 14, but that came after these results had been seen, so the gain is no test. It grew the metal in just 2 of 12 more that had been set aside as poorer tests. It grew a conducting nitride in 2 of 10 that did, and only from 450 °C. Of 28 that gave an oxide, another nitride or nothing, it wrongly grew the conductor in 11 (4 with that crowding), and nothing in 14. With O₂ or O₃ as the only co-reactant, all 12 processes of Co, Cu, Ni and W really gave oxides, but it gave the metal in 7. It was off by a mean 122 K (23% of the absolute temperature; +89 K with its sign) in 11 lowest reported temperatures of growth, most of all on the nitrides, against 79 K for guessing their median. In 11 temperatures of decomposition, many only bounds and none on Cu or Ni, it was off by 264 K (51%; +264 K), or 135 K (26%; +84 K) with graphite, against 66 K. Those figures count as 650 °C the 2 that didn't grow below that, and the 7 that didn't decompose (1 with graphite)."], "members": [{"member": "Co(CH2CHCH2)(CO)3", "note": "None up to 923 K in r²SCAN+rVV10. With shared crowding, 448 K. The cycles already deposit from 373 K in rev-vdW-DF2 (solid C), 348 K in r²SCAN+rVV10 (solid C), 398 K in optB88-vdW (solid C) and 448 K in RPBE (solid C), and only the favouring of that solid keeps this from counting. How much of it would form wasn't calculated. At 350 °C rev-vdW-DF2 favours solid C after Co(CH2CHCH2)(CO)3, by 1.08 eV an atom; and C after CH3CH2I, by 1.12 eV an atom. The model keeps such atoms on top, for another dose to remove, so a real film may be less pure, or that solid. With no Hubbard U, rev-vdW-DF2 forms CoO from its elements with a static energy of -1.58 eV, 32% less in size than r²SCAN+rVV10's -2.33, so it may miss an oxide. The precursor's carbon has no sink in the model's main runs, so any that stays shuts the face, and limits the growth by assumption. A lack of deposition by the precursor alone, or a window's upper end, is therefore no sign that it's stable. In the other limit, if its carbon can also become graphite with no barrier, which may be too easy, the precursor alone first goes on depositing at 100 °C in rev-vdW-DF2. Only bare C atoms and chains become graphite, so any other fragments can jam the face, and delay that by over 100 K. Near or below the simulated amounts of C*, DFT's layers rebuild the face or react, so their saturation is unsure, and a real face may go on reacting.", "rev-vdW-DF2": 573.0, "optB88-vdW": 523.0, "RPBE": 523.0}, {"member": "Co(CO)3(NO)", "note": "None up to 923 K in optB88-vdW. In optB88-vdW it may lie at a temperature above 673 K whose equations couldn't be integrated. How much of it would form wasn't calculated. At 250 °C rev-vdW-DF2 favours solid CoN (which is unstable to its elements at 300 °C, and so stands for an impure film) after Co(CO)3(NO), by 0.20 eV an atom; and CoN (which is unstable to its elements at 300 °C, and so stands for an impure film) after CH3CH2I, by 0.13 eV an atom. The model keeps such atoms on top, for another dose to remove, so a real film may be less pure, or that solid. With no Hubbard U, rev-vdW-DF2 forms CoO from its elements with a static energy of -1.58 eV, 32% less in size than r²SCAN+rVV10's -2.33, so it may miss an oxide. The precursor's carbon has no sink in the model's main runs, so any that stays shuts the face, and limits the growth by assumption. A lack of deposition by the precursor alone, or a window's upper end, is therefore no sign that it's stable. Only bare C atoms and chains become graphite, so any other fragments can jam the face, and delay that by over 100 K. Growth counts as self-limited at 250 °C in rev-vdW-DF2, though it's unlimited at a lower temperature. Only thresholds tell the two apart, so it may still rise in step with the dose.", "rev-vdW-DF2": 523.0, "r²SCAN+rVV10": 773.0}, {"member": "Co(EtCp)2", "note": "None up to 923 K in RPBE. With shared crowding, 648 K. How much of it would form wasn't calculated. At 350 °C rev-vdW-DF2 favours solid C after Co(EtCp)2, by 0.90 eV an atom; and C after CH3CH2I, by 0.97 eV an atom. The model keeps such atoms on top, for another dose to remove, so a real film may be less pure, or that solid. The precursor's carbon has no sink in the model's main runs, so any that stays shuts the face, and limits the growth by assumption. A lack of deposition by the precursor alone, or a window's upper end, is therefore no sign that it's stable. In the other limit, if its carbon can also become graphite with no barrier, which may be too easy, the precursor alone first goes on depositing at 200 °C in rev-vdW-DF2. Only bare C atoms and chains become graphite, so any other fragments can jam the face, and delay that by over 100 K. Up to 400 °C the film is etched as CoI2 in only some functionals (325 to 350 °C in r²SCAN+rVV10; 350 to 400 °C in RPBE), so that may be their error. Near or below the simulated amounts of C*, DFT's layers rebuild the face or react, so their saturation is unsure, and a real face may go on reacting.", "rev-vdW-DF2": 573.0, "r²SCAN+rVV10": 648.0, "optB88-vdW": 548.0}, {"member": "Co(Me-amd)2", "note": "None up to 923 K in RPBE. With shared crowding, 698 K. The cycles already deposit from 498 K in rev-vdW-DF2 (solid C) and 548 K in optB88-vdW (solid C), and only the favouring of that solid keeps this from counting. How much of it would form wasn't calculated. At 350 °C rev-vdW-DF2 favours solid C after Co(Me-amd)2, by 0.81 eV an atom; and C after CH3CH2I, by 1.05 eV an atom. The model keeps such atoms on top, for another dose to remove, so a real film may be less pure, or that solid. The precursor's carbon has no sink in the model's main runs, so any that stays shuts the face, and limits the growth by assumption. A lack of deposition by the precursor alone, or a window's upper end, is therefore no sign that it's stable. In the other limit, if its carbon can also become graphite with no barrier, which may be too easy, the precursor alone first goes on depositing at 250 °C in rev-vdW-DF2. Only bare C atoms and chains become graphite, so any other fragments can jam the face, and delay that by over 100 K. Each functional takes free Co(Me-amd)2 at its own lowest spin, with 1 unpaired electron in rev-vdW-DF2, but 3 in r²SCAN+rVV10. On the face they all began from rev-vdW-DF2's spin, so one that favours another may bind it too weakly, by up to several tenths of an eV. Up to 400 °C the film is etched as CoI2 in only some functionals (350 to 400 °C in RPBE), so that may be their error. Near or below the simulated amounts of C*, DFT's layers rebuild the face or react, so their saturation is unsure, and a real face may go on reacting.", "rev-vdW-DF2": 573.0, "r²SCAN+rVV10": 548.0, "optB88-vdW": 598.0}, {"member": "Co(acac)2", "note": "None up to 923 K in RPBE. With shared crowding, 498 K. The cycles already deposit from 423 K in rev-vdW-DF2 (solid C), 448 K in r²SCAN+rVV10 (solid C) and 423 K in optB88-vdW (solid C), and only the favouring of that solid keeps this from counting. How much of it would form wasn't calculated. At 350 °C rev-vdW-DF2 favours solid C after Co(acac)2, by 0.82 eV an atom; and C after CH3CH2I, by 1.04 eV an atom. The model keeps such atoms on top, for another dose to remove, so a real film may be less pure, or that solid. With no Hubbard U, rev-vdW-DF2 forms CoO from its elements with a static energy of -1.58 eV, 32% less in size than r²SCAN+rVV10's -2.33, so it may miss an oxide. The precursor's carbon has no sink in the model's main runs, so any that stays shuts the face, and limits the growth by assumption. A lack of deposition by the precursor alone, or a window's upper end, is therefore no sign that it's stable. Only bare C atoms and chains become graphite, so any other fragments can jam the face, and delay that by over 100 K. Each functional takes free Co(acac)2 at its own lowest spin, with 1 unpaired electron in rev-vdW-DF2, but 3 in r²SCAN+rVV10. On the face they all began from rev-vdW-DF2's spin, so one that favours another may bind it too weakly, by up to several tenths of an eV. Up to 400 °C the film is etched as CoI2 in only some functionals (350 to 400 °C in RPBE), so that may be their error. Near or below the simulated amounts of C*, DFT's layers rebuild the face or react, so their saturation is unsure, and a real face may go on reacting.", "rev-vdW-DF2": 573.0, "r²SCAN+rVV10": 623.0, "optB88-vdW": 523.0}, {"member": "Co(acac)3", "note": "None up to 923 K in RPBE. With shared crowding, 523 K. How much of it would form wasn't calculated. At 350 °C rev-vdW-DF2 favours solid C after Co(acac)3, by 0.74 eV an atom; and C after CH3CH2I, by 1.00 eV an atom. The model keeps such atoms on top, for another dose to remove, so a real film may be less pure, or that solid. With no Hubbard U, rev-vdW-DF2 forms CoO from its elements with a static energy of -1.58 eV, 32% less in size than r²SCAN+rVV10's -2.33, so it may miss an oxide. As the precursor lands, a ligand already lets go of much of its hold on the metal, so its binding includes that, and its first barriers aren't those of the whole molecule. Whether a search finds such a form is partly chance, and can make similar precursors' binding differ by over 2 eV. The precursor's carbon has no sink in the model's main runs, so any that stays shuts the face, and limits the growth by assumption. A lack of deposition by the precursor alone, or a window's upper end, is therefore no sign that it's stable. Only bare C atoms and chains become graphite, so any other fragments can jam the face, and delay that by over 100 K. Up to 400 °C the film is etched as CoI2 in only some functionals (350 to 400 °C in RPBE), so that may be their error. Near or below the simulated amounts of C*, DFT's layers rebuild the face or react, so their saturation is unsure, and a real face may go on reacting.", "rev-vdW-DF2": 573.0, "r²SCAN+rVV10": 623.0, "optB88-vdW": 523.0}, {"member": "Co(iPr-amd)2", "note": "None up to 923 K in RPBE. With shared crowding, 748 K. The cycles already deposit from 498 K in rev-vdW-DF2 (solid C) and 423 K in r²SCAN+rVV10 (solid C), and only the favouring of that solid keeps this from counting. How much of it would form wasn't calculated. At 350 °C rev-vdW-DF2 favours solid C after Co(iPr-amd)2, by 0.70 eV an atom; and C after CH3CH2I, by 0.96 eV an atom. The model keeps such atoms on top, for another dose to remove, so a real film may be less pure, or that solid. As the precursor lands, a ligand already lets go of much of its hold on the metal, so its binding includes that, and its first barriers aren't those of the whole molecule. Whether a search finds such a form is partly chance, and can make similar precursors' binding differ by over 2 eV. The precursor's carbon has no sink in the model's main runs, so any that stays shuts the face, and limits the growth by assumption. A lack of deposition by the precursor alone, or a window's upper end, is therefore no sign that it's stable. In the other limit, if its carbon can also become graphite with no barrier, which may be too easy, the precursor alone first goes on depositing at 375 °C in rev-vdW-DF2. Only bare C atoms and chains become graphite, so any other fragments can jam the face, and delay that by over 100 K. Each functional takes free Co(iPr-amd)2 at its own lowest spin, with 1 unpaired electron in rev-vdW-DF2, but 3 in r²SCAN+rVV10 and 3 in RPBE. On the face they all began from rev-vdW-DF2's spin, so one that favours another may bind it too weakly, by up to several tenths of an eV. Up to 400 °C the film is etched as CoI2 in only some functionals (350 to 400 °C in RPBE), so that may be their error. Near or below the simulated amounts of C*, DFT's layers rebuild the face or react, so their saturation is unsure, and a real face may go on reacting.", "rev-vdW-DF2": 573.0, "r²SCAN+rVV10": 573.0, "optB88-vdW": 498.0}, {"member": "Co(tmeda)Cl2", "note": "None up to 923 K in r²SCAN+rVV10 and RPBE. With shared crowding, 673 K. At 375 °C rev-vdW-DF2 favours solid C after CH3CH2I, by 0.77 eV an atom. The model keeps such atoms on top, for another dose to remove, so a real film may be less pure, or that solid. The precursor's carbon has no sink in the model's main runs, so any that stays shuts the face, and limits the growth by assumption. A lack of deposition by the precursor alone, or a window's upper end, is therefore no sign that it's stable. In the other limit, if its carbon can also become graphite with no barrier, which may be too easy, the precursor alone still stops up to 650 °C in rev-vdW-DF2. Other residues, or fragments that don't reach bare C, can still shut the face, so that is no sign of stability either. Up to 400 °C the film is etched as CoI2 in only some functionals (375 to 400 °C in r²SCAN+rVV10; 375 to 400 °C in RPBE), so that may be their error.", "rev-vdW-DF2": 598.0, "optB88-vdW": 598.0}, {"member": "Co2(CO)8", "note": "With shared crowding, 598 K. The cycles already deposit from 323 K in rev-vdW-DF2 (solid C), 323 K in r²SCAN+rVV10 (solid C), 323 K in optB88-vdW (solid C) and 323 K in RPBE (solid C), and only the favouring of that solid keeps this from counting. How much of it would form wasn't calculated. With no Hubbard U, rev-vdW-DF2 forms CoO from its elements with a static energy of -1.58 eV, 32% less in size than r²SCAN+rVV10's -2.33, so it may miss an oxide. The precursor's carbon has no sink in the model's main runs, so any that stays shuts the face, and limits the growth by assumption. A lack of deposition by the precursor alone, or a window's upper end, is therefore no sign that it's stable. In the other limit, if its carbon can also become graphite with no barrier, which may be too easy, the precursor alone first goes on depositing at 50 °C in rev-vdW-DF2. Only bare C atoms and chains become graphite, so any other fragments can jam the face, and delay that by over 100 K.", "rev-vdW-DF2": 898.0, "r²SCAN+rVV10": 623.0, "optB88-vdW": 648.0, "RPBE": 598.0}, {"member": "CoCl2", "note": "None up to 923 K in RPBE. With shared crowding, 523 K. At 250 °C rev-vdW-DF2 favours solid CoCl2 after CoCl2, by 0.04 eV an atom. The model keeps such atoms on top, for another dose to remove, so a real film may be less pure, or that solid. For this halide the functionals may err downhill. rev-vdW-DF2's enthalpy of 1/2 [CoCl2]2(g) → Co(s) + Cl2(g) at 25 °C is 0.99 eV, 40% under ωB97M-V's 1.66 (which uses the metal's measured sublimation), and optB88-vdW's is near it. So their growth, above all by the precursor alone, may be false or begin too cold. The model doesn't let it, so any growth there may be false.", "rev-vdW-DF2": 448.0, "r²SCAN+rVV10": 648.0, "optB88-vdW": 448.0}, {"member": "CoCp(CO)2", "note": "With shared crowding, 573 K. The cycles already deposit from 373 K in rev-vdW-DF2 (solid C), 348 K in r²SCAN+rVV10 (solid C), 373 K in optB88-vdW (solid C) and 548 K in RPBE (solid C), and only the favouring of that solid keeps this from counting. How much of it would form wasn't calculated. At 375 °C rev-vdW-DF2 favours solid C after CoCp(CO)2, by 1.15 eV an atom; and C after CH3CH2I, by 1.20 eV an atom. The model keeps such atoms on top, for another dose to remove, so a real film may be less pure, or that solid. With no Hubbard U, rev-vdW-DF2 forms CoO from its elements with a static energy of -1.58 eV, 32% less in size than r²SCAN+rVV10's -2.33, so it may miss an oxide. The precursor's carbon has no sink in the model's main runs, so any that stays shuts the face, and limits the growth by assumption. A lack of deposition by the precursor alone, or a window's upper end, is therefore no sign that it's stable. Only bare C atoms and chains become graphite, so any other fragments can jam the face, and delay that by over 100 K. Near or below the simulated amounts of C*, DFT's layers rebuild the face or react, so their saturation is unsure, and a real face may go on reacting.", "rev-vdW-DF2": 598.0, "r²SCAN+rVV10": 423.0, "optB88-vdW": 623.0, "RPBE": 698.0}, {"member": "CoCp2", "note": "None up to 923 K in RPBE. With shared crowding, 573 K. How much of it would form wasn't calculated. At 375 °C rev-vdW-DF2 favours solid C after CoCp2, by 1.12 eV an atom; and C after CH3CH2I, by 1.17 eV an atom. The model keeps such atoms on top, for another dose to remove, so a real film may be less pure, or that solid. The precursor's carbon has no sink in the model's main runs, so any that stays shuts the face, and limits the growth by assumption. A lack of deposition by the precursor alone, or a window's upper end, is therefore no sign that it's stable. In the other limit, if its carbon can also become graphite with no barrier, which may be too easy, the precursor alone first goes on depositing at 200 °C in rev-vdW-DF2. Only bare C atoms and chains become graphite, so any other fragments can jam the face, and delay that by over 100 K. Up to 400 °C the film is etched as CoI2 in only some functionals (375 to 400 °C in RPBE), so that may be their error. Near or below the simulated amounts of C*, DFT's layers rebuild the face or react, so their saturation is unsure, and a real face may go on reacting.", "rev-vdW-DF2": 598.0, "r²SCAN+rVV10": 423.0, "optB88-vdW": 623.0}, {"member": "CoH(PF3)4", "note": "None up to 923 K in rev-vdW-DF2, r²SCAN+rVV10, optB88-vdW and RPBE. The cycles already deposit from 398 K in rev-vdW-DF2 (solid C), 498 K in r²SCAN+rVV10 (solid Co2P) and 398 K in optB88-vdW (solid C), and only the favouring of that solid keeps this from counting. How much of it would form wasn't calculated. Growth counts as self-limited at 500 to 575 °C in rev-vdW-DF2, though it's unlimited at a lower temperature. Only thresholds tell the two apart, so it may still rise in step with the dose. Up to 400 °C the film is etched as CoI2 in only some functionals (350 to 400 °C in RPBE), so that may be their error."}]}, {"quantity": "the lowest temperature at which the precursor by itself goes on depositing its metal, or a carbide, nitride, oxide or phosphide of it, in K", "methods_and_checks": ["Our own mean-field simulations of thermal ALD on one face of the film, every 25 °C from 50 to 650 °C, with rate constants from plane-wave DFT: rev-vdW-DF2's structures and vibrations, and each functional's single points. Doses are 10 Pa of the precursor for 2 s and 100 Pa of each co-reactant for 10 s. optB88-vdW is close kin to rev-vdW-DF2, and RPBE has no dispersion, which can give a molecule a false barrier to landing. The model has only the film's own surface and buries free carbon only where a quantity says so, so it can miss the decomposition that ends a real window. It assumes that by-products never return, so that an uphill cycle can run, that a dose of Si or B limits itself, and that just one layer of a compound film can react in a cycle, and mixes freely. It also assumes that H and a co-reactant's own species don't crowd the precursor's, though in DFT's layers they do. Many windows rest on that, so a note gives rev-vdW-DF2's value with shared crowding where it differs. Each cycle has its own list of steps, whose choice can change a carbon-bearing precursor's growth hundreds of times, and decide whether there is any. A full layer can jam, since a step's products need their whole size in it, which can give a false lack of growth. Growth can be very sensitive to those sizes: making one residue 7% smaller cut one cycle's a hundredfold, and giving fragments that differ only in H their own sizes, in place of one, moved some onsets by over 200 K, in several functionals alike. Growth counts as the film's where it's near its composition, the precursor doesn't go on depositing with its residues, and no one foreign solid stays favoured, with over one atom a nm² of its foreign elements on the face, through all the doses (in unlimited growth, the precursor's) of the last cycle, or of most of the last ones where they swing. One usually is after some dose, so a real film may be impure. Growth doesn't count as self-limited where a longer dose of the precursor, or of a co-reactant with Al or Zn, was found to raise the deposit steeply, to several layers. All four functionals put every checked deposition from a halide, a carbonyl or RuO4 too far uphill, by about half of its enthalpy's mean size, so a lack of growth, or etching, may be false even where they agree. This model missed our pass mark against published processes (70% of each outcome right, and temperatures within 50 K, better than guessing their median and 75% in order). So did an earlier version, whose cases guided its changes. It ran at its own doses, on flat faces, and is fitted to no case, but wasn't built blind to any. Growth counted, self-limited or not, at any temperature that the paper tried, unless one foreign solid stayed favoured. The figures are rev-vdW-DF2's. Its new cases are too few for a pass. Of 6 processes that grew the metal, it grew it in 3, but all of those are just old cases with one more dose. In 6 that grew an oxide or a nitride, it grew no metal, but nothing else either. For 7 precursors, its temperatures of decomposition were a mean 219 K from the published ones (42% of the absolute temperature; +162 K with its sign), or 120 K (23%; +40 K) if their carbon can become graphite, against 85 K for guessing their median. Many of the published ones are only upper bounds, and one is disputed. On the old cases, which are no test of the changes, it grew the metal in 19 of the 24 that did (RPBE in 4, and rev-vdW-DF2 in 2 if every adsorbate crowds every other), and wrongly in 3 of the 11 that didn't. It was off by 78 K (16%; +58 K) in 18 lowest reported temperatures of growth, against 47 K for guessing, and by 267 K (50%; +255 K) in 8 of decomposition, or 126 K (24%; +37 K) with graphite, against 86 K. Temperatures outside 50 to 650 °C count as those ends, and without graphite 9 of the 15 precursors didn't decompose below 650 °C. Most of the processes that grew the metal burn the ligands of Ru, Rh or Ir, and none confirms the model's growth from a chloride, or of a silicide or an aluminide. The model also missed our pass mark on published processes for Co, Cu, Ni, Pt, W and four nitrides, with no silicide or aluminide among them. They were listed beforehand, but the model was then changed after runs on closely related cycles, and a few weren't calculated. In rev-vdW-DF2 it grew the metal in 13 of 15 that did (7 if every adsorbate crowds every other, and 4 in RPBE), though two of those were only a Cu precursor's own decomposition. The count stayed at 13 until more of nitrogen's steps were added, which made it 14, but that came after these results had been seen, so the gain is no test. It grew the metal in just 2 of 12 more that had been set aside as poorer tests. It grew a conducting nitride in 2 of 10 that did, and only from 450 °C. Of 28 that gave an oxide, another nitride or nothing, it wrongly grew the conductor in 11 (4 with that crowding), and nothing in 14. With O₂ or O₃ as the only co-reactant, all 12 processes of Co, Cu, Ni and W really gave oxides, but it gave the metal in 7. It was off by a mean 122 K (23% of the absolute temperature; +89 K with its sign) in 11 lowest reported temperatures of growth, most of all on the nitrides, against 79 K for guessing their median. In 11 temperatures of decomposition, many only bounds and none on Cu or Ni, it was off by 264 K (51%; +264 K), or 135 K (26%; +84 K) with graphite, against 66 K. Those figures count as 650 °C the 2 that didn't grow below that, and the 7 that didn't decompose (1 with graphite)."], "members": [{"member": "Co(CH2CHCH2)(CO)3", "note": "No temperature can be given in rev-vdW-DF2, optB88-vdW and RPBE. With shared crowding, 748 K. With no Hubbard U, rev-vdW-DF2 forms CoO from its elements with a static energy of -1.58 eV, 32% less in size than r²SCAN+rVV10's -2.33, so it may miss an oxide. The precursor's carbon has no sink in the model's main runs, so any that stays shuts the face, and limits the growth by assumption. A lack of deposition by the precursor alone, or a window's upper end, is therefore no sign that it's stable. In the other limit, if its carbon can also become graphite with no barrier, which may be too easy, the precursor alone first goes on depositing at 100 °C in rev-vdW-DF2. Only bare C atoms and chains become graphite, so any other fragments can jam the face, and delay that by over 100 K. Near or below the simulated amounts of C*, DFT's layers rebuild the face or react, so their saturation is unsure, and a real face may go on reacting."}, {"member": "Co(CO)3(NO)", "note": "No temperature can be given in RPBE. With no Hubbard U, rev-vdW-DF2 forms CoO from its elements with a static energy of -1.58 eV, 32% less in size than r²SCAN+rVV10's -2.33, so it may miss an oxide. The precursor's carbon has no sink in the model's main runs, so any that stays shuts the face, and limits the growth by assumption. A lack of deposition by the precursor alone, or a window's upper end, is therefore no sign that it's stable. Only bare C atoms and chains become graphite, so any other fragments can jam the face, and delay that by over 100 K.", "rev-vdW-DF2": 498.0, "r²SCAN+rVV10": 448.0, "optB88-vdW": 498.0}, {"member": "Co(EtCp)2", "note": "No temperature can be given in rev-vdW-DF2, r²SCAN+rVV10, optB88-vdW and RPBE. The precursor's carbon has no sink in the model's main runs, so any that stays shuts the face, and limits the growth by assumption. A lack of deposition by the precursor alone, or a window's upper end, is therefore no sign that it's stable. In the other limit, if its carbon can also become graphite with no barrier, which may be too easy, the precursor alone first goes on depositing at 200 °C in rev-vdW-DF2. Only bare C atoms and chains become graphite, so any other fragments can jam the face, and delay that by over 100 K. Near or below the simulated amounts of C*, DFT's layers rebuild the face or react, so their saturation is unsure, and a real face may go on reacting."}, {"member": "Co(Me-amd)2", "note": "No temperature can be given in rev-vdW-DF2, r²SCAN+rVV10, optB88-vdW and RPBE. The precursor's carbon has no sink in the model's main runs, so any that stays shuts the face, and limits the growth by assumption. A lack of deposition by the precursor alone, or a window's upper end, is therefore no sign that it's stable. In the other limit, if its carbon can also become graphite with no barrier, which may be too easy, the precursor alone first goes on depositing at 250 °C in rev-vdW-DF2. Only bare C atoms and chains become graphite, so any other fragments can jam the face, and delay that by over 100 K. Each functional takes free Co(Me-amd)2 at its own lowest spin, with 1 unpaired electron in rev-vdW-DF2, but 3 in r²SCAN+rVV10. On the face they all began from rev-vdW-DF2's spin, so one that favours another may bind it too weakly, by up to several tenths of an eV. Near or below the simulated amounts of C*, DFT's layers rebuild the face or react, so their saturation is unsure, and a real face may go on reacting."}, {"member": "Co(acac)2", "note": "No temperature can be given in rev-vdW-DF2, r²SCAN+rVV10, optB88-vdW and RPBE. With no Hubbard U, rev-vdW-DF2 forms CoO from its elements with a static energy of -1.58 eV, 32% less in size than r²SCAN+rVV10's -2.33, so it may miss an oxide. The precursor's carbon has no sink in the model's main runs, so any that stays shuts the face, and limits the growth by assumption. A lack of deposition by the precursor alone, or a window's upper end, is therefore no sign that it's stable. Only bare C atoms and chains become graphite, so any other fragments can jam the face, and delay that by over 100 K. Each functional takes free Co(acac)2 at its own lowest spin, with 1 unpaired electron in rev-vdW-DF2, but 3 in r²SCAN+rVV10. On the face they all began from rev-vdW-DF2's spin, so one that favours another may bind it too weakly, by up to several tenths of an eV. Near or below the simulated amounts of C*, DFT's layers rebuild the face or react, so their saturation is unsure, and a real face may go on reacting."}, {"member": "Co(acac)3", "note": "No temperature can be given in rev-vdW-DF2, r²SCAN+rVV10, optB88-vdW and RPBE. With no Hubbard U, rev-vdW-DF2 forms CoO from its elements with a static energy of -1.58 eV, 32% less in size than r²SCAN+rVV10's -2.33, so it may miss an oxide. As the precursor lands, a ligand already lets go of much of its hold on the metal, so its binding includes that, and its first barriers aren't those of the whole molecule. Whether a search finds such a form is partly chance, and can make similar precursors' binding differ by over 2 eV. The precursor's carbon has no sink in the model's main runs, so any that stays shuts the face, and limits the growth by assumption. A lack of deposition by the precursor alone, or a window's upper end, is therefore no sign that it's stable. Only bare C atoms and chains become graphite, so any other fragments can jam the face, and delay that by over 100 K. Near or below the simulated amounts of C*, DFT's layers rebuild the face or react, so their saturation is unsure, and a real face may go on reacting."}, {"member": "Co(iPr-amd)2", "note": "No temperature can be given in rev-vdW-DF2, r²SCAN+rVV10, optB88-vdW and RPBE. As the precursor lands, a ligand already lets go of much of its hold on the metal, so its binding includes that, and its first barriers aren't those of the whole molecule. Whether a search finds such a form is partly chance, and can make similar precursors' binding differ by over 2 eV. The precursor's carbon has no sink in the model's main runs, so any that stays shuts the face, and limits the growth by assumption. A lack of deposition by the precursor alone, or a window's upper end, is therefore no sign that it's stable. In the other limit, if its carbon can also become graphite with no barrier, which may be too easy, the precursor alone first goes on depositing at 375 °C in rev-vdW-DF2. Only bare C atoms and chains become graphite, so any other fragments can jam the face, and delay that by over 100 K. Each functional takes free Co(iPr-amd)2 at its own lowest spin, with 1 unpaired electron in rev-vdW-DF2, but 3 in r²SCAN+rVV10 and 3 in RPBE. On the face they all began from rev-vdW-DF2's spin, so one that favours another may bind it too weakly, by up to several tenths of an eV. Near or below the simulated amounts of C*, DFT's layers rebuild the face or react, so their saturation is unsure, and a real face may go on reacting."}, {"member": "Co(tmeda)Cl2", "note": "No temperature can be given in rev-vdW-DF2, r²SCAN+rVV10, optB88-vdW and RPBE. The precursor's carbon has no sink in the model's main runs, so any that stays shuts the face, and limits the growth by assumption. A lack of deposition by the precursor alone, or a window's upper end, is therefore no sign that it's stable. In the other limit, if its carbon can also become graphite with no barrier, which may be too easy, the precursor alone still stops up to 650 °C in rev-vdW-DF2. Other residues, or fragments that don't reach bare C, can still shut the face, so that is no sign of stability either."}, {"member": "Co2(CO)8", "note": "Perhaps lower in rev-vdW-DF2, r²SCAN+rVV10, optB88-vdW and RPBE. With no Hubbard U, rev-vdW-DF2 forms CoO from its elements with a static energy of -1.58 eV, 32% less in size than r²SCAN+rVV10's -2.33, so it may miss an oxide. The precursor's carbon has no sink in the model's main runs, so any that stays shuts the face, and limits the growth by assumption. A lack of deposition by the precursor alone, or a window's upper end, is therefore no sign that it's stable. In the other limit, if its carbon can also become graphite with no barrier, which may be too easy, the precursor alone first goes on depositing at 50 °C in rev-vdW-DF2. Only bare C atoms and chains become graphite, so any other fragments can jam the face, and delay that by over 100 K.", "rev-vdW-DF2": 323.0, "r²SCAN+rVV10": 323.0, "optB88-vdW": 323.0, "RPBE": 323.0}, {"member": "CoCl2", "note": "None up to 923 K in r²SCAN+rVV10 and RPBE. For this halide the functionals may err downhill. rev-vdW-DF2's enthalpy of 1/2 [CoCl2]2(g) → Co(s) + Cl2(g) at 25 °C is 0.99 eV, 40% under ωB97M-V's 1.66 (which uses the metal's measured sublimation), and optB88-vdW's is near it. So their growth, above all by the precursor alone, may be false or begin too cold. The model doesn't let it, so any growth there may be false.", "rev-vdW-DF2": 573.0, "optB88-vdW": 623.0}, {"member": "CoCp(CO)2", "note": "No temperature can be given in rev-vdW-DF2, r²SCAN+rVV10, optB88-vdW and RPBE. With no Hubbard U, rev-vdW-DF2 forms CoO from its elements with a static energy of -1.58 eV, 32% less in size than r²SCAN+rVV10's -2.33, so it may miss an oxide. The precursor's carbon has no sink in the model's main runs, so any that stays shuts the face, and limits the growth by assumption. A lack of deposition by the precursor alone, or a window's upper end, is therefore no sign that it's stable. Only bare C atoms and chains become graphite, so any other fragments can jam the face, and delay that by over 100 K. Near or below the simulated amounts of C*, DFT's layers rebuild the face or react, so their saturation is unsure, and a real face may go on reacting."}, {"member": "CoCp2", "note": "No temperature can be given in rev-vdW-DF2, r²SCAN+rVV10, optB88-vdW and RPBE. The precursor's carbon has no sink in the model's main runs, so any that stays shuts the face, and limits the growth by assumption. A lack of deposition by the precursor alone, or a window's upper end, is therefore no sign that it's stable. In the other limit, if its carbon can also become graphite with no barrier, which may be too easy, the precursor alone first goes on depositing at 200 °C in rev-vdW-DF2. Only bare C atoms and chains become graphite, so any other fragments can jam the face, and delay that by over 100 K. Near or below the simulated amounts of C*, DFT's layers rebuild the face or react, so their saturation is unsure, and a real face may go on reacting."}, {"member": "CoH(PF3)4", "note": "None up to 923 K in RPBE. Perhaps lower in optB88-vdW.", "rev-vdW-DF2": 348.0, "r²SCAN+rVV10": 573.0, "optB88-vdW": 323.0}]}, {"quantity": "the lowest temperature at which one dose of the precursor by itself leaves a C atom a nm² in broken ligands, in K", "methods_and_checks": ["Our own mean-field simulations of thermal ALD on one face of the film, every 25 °C from 50 to 650 °C, with rate constants from plane-wave DFT: rev-vdW-DF2's structures and vibrations, and each functional's single points. Doses are 10 Pa of the precursor for 2 s and 100 Pa of each co-reactant for 10 s. optB88-vdW is close kin to rev-vdW-DF2, and RPBE has no dispersion, which can give a molecule a false barrier to landing. The model has only the film's own surface and buries free carbon only where a quantity says so, so it can miss the decomposition that ends a real window. It assumes that by-products never return, so that an uphill cycle can run, that a dose of Si or B limits itself, and that just one layer of a compound film can react in a cycle, and mixes freely. It also assumes that H and a co-reactant's own species don't crowd the precursor's, though in DFT's layers they do. Many windows rest on that, so a note gives rev-vdW-DF2's value with shared crowding where it differs. Each cycle has its own list of steps, whose choice can change a carbon-bearing precursor's growth hundreds of times, and decide whether there is any. A full layer can jam, since a step's products need their whole size in it, which can give a false lack of growth. Growth can be very sensitive to those sizes: making one residue 7% smaller cut one cycle's a hundredfold, and giving fragments that differ only in H their own sizes, in place of one, moved some onsets by over 200 K, in several functionals alike. Growth counts as the film's where it's near its composition, the precursor doesn't go on depositing with its residues, and no one foreign solid stays favoured, with over one atom a nm² of its foreign elements on the face, through all the doses (in unlimited growth, the precursor's) of the last cycle, or of most of the last ones where they swing. One usually is after some dose, so a real film may be impure. Growth doesn't count as self-limited where a longer dose of the precursor, or of a co-reactant with Al or Zn, was found to raise the deposit steeply, to several layers. All four functionals put every checked deposition from a halide, a carbonyl or RuO4 too far uphill, by about half of its enthalpy's mean size, so a lack of growth, or etching, may be false even where they agree. This model missed our pass mark against published processes (70% of each outcome right, and temperatures within 50 K, better than guessing their median and 75% in order). So did an earlier version, whose cases guided its changes. It ran at its own doses, on flat faces, and is fitted to no case, but wasn't built blind to any. Growth counted, self-limited or not, at any temperature that the paper tried, unless one foreign solid stayed favoured. The figures are rev-vdW-DF2's. Its new cases are too few for a pass. Of 6 processes that grew the metal, it grew it in 3, but all of those are just old cases with one more dose. In 6 that grew an oxide or a nitride, it grew no metal, but nothing else either. For 7 precursors, its temperatures of decomposition were a mean 219 K from the published ones (42% of the absolute temperature; +162 K with its sign), or 120 K (23%; +40 K) if their carbon can become graphite, against 85 K for guessing their median. Many of the published ones are only upper bounds, and one is disputed. On the old cases, which are no test of the changes, it grew the metal in 19 of the 24 that did (RPBE in 4, and rev-vdW-DF2 in 2 if every adsorbate crowds every other), and wrongly in 3 of the 11 that didn't. It was off by 78 K (16%; +58 K) in 18 lowest reported temperatures of growth, against 47 K for guessing, and by 267 K (50%; +255 K) in 8 of decomposition, or 126 K (24%; +37 K) with graphite, against 86 K. Temperatures outside 50 to 650 °C count as those ends, and without graphite 9 of the 15 precursors didn't decompose below 650 °C. Most of the processes that grew the metal burn the ligands of Ru, Rh or Ir, and none confirms the model's growth from a chloride, or of a silicide or an aluminide. The model also missed our pass mark on published processes for Co, Cu, Ni, Pt, W and four nitrides, with no silicide or aluminide among them. They were listed beforehand, but the model was then changed after runs on closely related cycles, and a few weren't calculated. In rev-vdW-DF2 it grew the metal in 13 of 15 that did (7 if every adsorbate crowds every other, and 4 in RPBE), though two of those were only a Cu precursor's own decomposition. The count stayed at 13 until more of nitrogen's steps were added, which made it 14, but that came after these results had been seen, so the gain is no test. It grew the metal in just 2 of 12 more that had been set aside as poorer tests. It grew a conducting nitride in 2 of 10 that did, and only from 450 °C. Of 28 that gave an oxide, another nitride or nothing, it wrongly grew the conductor in 11 (4 with that crowding), and nothing in 14. With O₂ or O₃ as the only co-reactant, all 12 processes of Co, Cu, Ni and W really gave oxides, but it gave the metal in 7. It was off by a mean 122 K (23% of the absolute temperature; +89 K with its sign) in 11 lowest reported temperatures of growth, most of all on the nitrides, against 79 K for guessing their median. In 11 temperatures of decomposition, many only bounds and none on Cu or Ni, it was off by 264 K (51%; +264 K), or 135 K (26%; +84 K) with graphite, against 66 K. Those figures count as 650 °C the 2 that didn't grow below that, and the 7 that didn't decompose (1 with graphite)."], "members": [{"member": "Co(CH2CHCH2)(CO)3", "note": "Perhaps lower in rev-vdW-DF2, r²SCAN+rVV10, optB88-vdW and RPBE. With no Hubbard U, rev-vdW-DF2 forms CoO from its elements with a static energy of -1.58 eV, 32% less in size than r²SCAN+rVV10's -2.33, so it may miss an oxide. The precursor's carbon has no sink in the model's main runs, so any that stays shuts the face, and limits the growth by assumption. A lack of deposition by the precursor alone, or a window's upper end, is therefore no sign that it's stable. In the other limit, if its carbon can also become graphite with no barrier, which may be too easy, the precursor alone first goes on depositing at 100 °C in rev-vdW-DF2. Only bare C atoms and chains become graphite, so any other fragments can jam the face, and delay that by over 100 K. Near or below the simulated amounts of C*, DFT's layers rebuild the face or react, so their saturation is unsure, and a real face may go on reacting.", "rev-vdW-DF2": 323.0, "r²SCAN+rVV10": 323.0, "optB88-vdW": 323.0, "RPBE": 323.0}, {"member": "Co(CO)3(NO)", "note": "None up to 923 K in rev-vdW-DF2, r²SCAN+rVV10, optB88-vdW and RPBE. In optB88-vdW it may lie at a temperature above 673 K whose equations couldn't be integrated. With no Hubbard U, rev-vdW-DF2 forms CoO from its elements with a static energy of -1.58 eV, 32% less in size than r²SCAN+rVV10's -2.33, so it may miss an oxide. The precursor's carbon has no sink in the model's main runs, so any that stays shuts the face, and limits the growth by assumption. A lack of deposition by the precursor alone, or a window's upper end, is therefore no sign that it's stable. Only bare C atoms and chains become graphite, so any other fragments can jam the face, and delay that by over 100 K."}, {"member": "Co(EtCp)2", "note": "None up to 923 K in RPBE. Perhaps lower in rev-vdW-DF2, r²SCAN+rVV10 and optB88-vdW. The precursor's carbon has no sink in the model's main runs, so any that stays shuts the face, and limits the growth by assumption. A lack of deposition by the precursor alone, or a window's upper end, is therefore no sign that it's stable. In the other limit, if its carbon can also become graphite with no barrier, which may be too easy, the precursor alone first goes on depositing at 200 °C in rev-vdW-DF2. Only bare C atoms and chains become graphite, so any other fragments can jam the face, and delay that by over 100 K. Near or below the simulated amounts of C*, DFT's layers rebuild the face or react, so their saturation is unsure, and a real face may go on reacting.", "rev-vdW-DF2": 323.0, "r²SCAN+rVV10": 323.0, "optB88-vdW": 323.0}, {"member": "Co(Me-amd)2", "note": "None up to 923 K in RPBE. Perhaps lower in rev-vdW-DF2, r²SCAN+rVV10 and optB88-vdW. The precursor's carbon has no sink in the model's main runs, so any that stays shuts the face, and limits the growth by assumption. A lack of deposition by the precursor alone, or a window's upper end, is therefore no sign that it's stable. In the other limit, if its carbon can also become graphite with no barrier, which may be too easy, the precursor alone first goes on depositing at 250 °C in rev-vdW-DF2. Only bare C atoms and chains become graphite, so any other fragments can jam the face, and delay that by over 100 K. Each functional takes free Co(Me-amd)2 at its own lowest spin, with 1 unpaired electron in rev-vdW-DF2, but 3 in r²SCAN+rVV10. On the face they all began from rev-vdW-DF2's spin, so one that favours another may bind it too weakly, by up to several tenths of an eV. Near or below the simulated amounts of C*, DFT's layers rebuild the face or react, so their saturation is unsure, and a real face may go on reacting.", "rev-vdW-DF2": 323.0, "r²SCAN+rVV10": 323.0, "optB88-vdW": 323.0}, {"member": "Co(acac)2", "note": "None up to 923 K in RPBE. Perhaps lower in rev-vdW-DF2, r²SCAN+rVV10 and optB88-vdW. With no Hubbard U, rev-vdW-DF2 forms CoO from its elements with a static energy of -1.58 eV, 32% less in size than r²SCAN+rVV10's -2.33, so it may miss an oxide. The precursor's carbon has no sink in the model's main runs, so any that stays shuts the face, and limits the growth by assumption. A lack of deposition by the precursor alone, or a window's upper end, is therefore no sign that it's stable. Only bare C atoms and chains become graphite, so any other fragments can jam the face, and delay that by over 100 K. Each functional takes free Co(acac)2 at its own lowest spin, with 1 unpaired electron in rev-vdW-DF2, but 3 in r²SCAN+rVV10. On the face they all began from rev-vdW-DF2's spin, so one that favours another may bind it too weakly, by up to several tenths of an eV. Near or below the simulated amounts of C*, DFT's layers rebuild the face or react, so their saturation is unsure, and a real face may go on reacting.", "rev-vdW-DF2": 323.0, "r²SCAN+rVV10": 323.0, "optB88-vdW": 323.0}, {"member": "Co(acac)3", "note": "None up to 923 K in RPBE. Perhaps lower in rev-vdW-DF2, r²SCAN+rVV10 and optB88-vdW. With no Hubbard U, rev-vdW-DF2 forms CoO from its elements with a static energy of -1.58 eV, 32% less in size than r²SCAN+rVV10's -2.33, so it may miss an oxide. As the precursor lands, a ligand already lets go of much of its hold on the metal, so its binding includes that, and its first barriers aren't those of the whole molecule. Whether a search finds such a form is partly chance, and can make similar precursors' binding differ by over 2 eV. The precursor's carbon has no sink in the model's main runs, so any that stays shuts the face, and limits the growth by assumption. A lack of deposition by the precursor alone, or a window's upper end, is therefore no sign that it's stable. Only bare C atoms and chains become graphite, so any other fragments can jam the face, and delay that by over 100 K. Near or below the simulated amounts of C*, DFT's layers rebuild the face or react, so their saturation is unsure, and a real face may go on reacting.", "rev-vdW-DF2": 323.0, "r²SCAN+rVV10": 323.0, "optB88-vdW": 323.0}, {"member": "Co(iPr-amd)2", "note": "None up to 923 K in RPBE. Perhaps lower in rev-vdW-DF2, r²SCAN+rVV10 and optB88-vdW. As the precursor lands, a ligand already lets go of much of its hold on the metal, so its binding includes that, and its first barriers aren't those of the whole molecule. Whether a search finds such a form is partly chance, and can make similar precursors' binding differ by over 2 eV. The precursor's carbon has no sink in the model's main runs, so any that stays shuts the face, and limits the growth by assumption. A lack of deposition by the precursor alone, or a window's upper end, is therefore no sign that it's stable. In the other limit, if its carbon can also become graphite with no barrier, which may be too easy, the precursor alone first goes on depositing at 375 °C in rev-vdW-DF2. Only bare C atoms and chains become graphite, so any other fragments can jam the face, and delay that by over 100 K. Each functional takes free Co(iPr-amd)2 at its own lowest spin, with 1 unpaired electron in rev-vdW-DF2, but 3 in r²SCAN+rVV10 and 3 in RPBE. On the face they all began from rev-vdW-DF2's spin, so one that favours another may bind it too weakly, by up to several tenths of an eV. Near or below the simulated amounts of C*, DFT's layers rebuild the face or react, so their saturation is unsure, and a real face may go on reacting.", "rev-vdW-DF2": 323.0, "r²SCAN+rVV10": 323.0, "optB88-vdW": 323.0}, {"member": "Co(tmeda)Cl2", "note": "None up to 923 K in RPBE. The precursor's carbon has no sink in the model's main runs, so any that stays shuts the face, and limits the growth by assumption. A lack of deposition by the precursor alone, or a window's upper end, is therefore no sign that it's stable. In the other limit, if its carbon can also become graphite with no barrier, which may be too easy, the precursor alone still stops up to 650 °C in rev-vdW-DF2. Other residues, or fragments that don't reach bare C, can still shut the face, so that is no sign of stability either.", "r²SCAN+rVV10": 498.0}, {"member": "Co2(CO)8", "note": "None up to 923 K in rev-vdW-DF2, r²SCAN+rVV10, optB88-vdW and RPBE. With no Hubbard U, rev-vdW-DF2 forms CoO from its elements with a static energy of -1.58 eV, 32% less in size than r²SCAN+rVV10's -2.33, so it may miss an oxide. The precursor's carbon has no sink in the model's main runs, so any that stays shuts the face, and limits the growth by assumption. A lack of deposition by the precursor alone, or a window's upper end, is therefore no sign that it's stable. In the other limit, if its carbon can also become graphite with no barrier, which may be too easy, the precursor alone first goes on depositing at 50 °C in rev-vdW-DF2. Only bare C atoms and chains become graphite, so any other fragments can jam the face, and delay that by over 100 K."}, {"member": "CoCp(CO)2", "note": "Perhaps lower in rev-vdW-DF2, r²SCAN+rVV10 and optB88-vdW. With no Hubbard U, rev-vdW-DF2 forms CoO from its elements with a static energy of -1.58 eV, 32% less in size than r²SCAN+rVV10's -2.33, so it may miss an oxide. The precursor's carbon has no sink in the model's main runs, so any that stays shuts the face, and limits the growth by assumption. A lack of deposition by the precursor alone, or a window's upper end, is therefore no sign that it's stable. Only bare C atoms and chains become graphite, so any other fragments can jam the face, and delay that by over 100 K. Near or below the simulated amounts of C*, DFT's layers rebuild the face or react, so their saturation is unsure, and a real face may go on reacting.", "rev-vdW-DF2": 323.0, "r²SCAN+rVV10": 323.0, "optB88-vdW": 323.0, "RPBE": 423.0}, {"member": "CoCp2", "note": "None up to 923 K in RPBE. Perhaps lower in rev-vdW-DF2, r²SCAN+rVV10 and optB88-vdW. The precursor's carbon has no sink in the model's main runs, so any that stays shuts the face, and limits the growth by assumption. A lack of deposition by the precursor alone, or a window's upper end, is therefore no sign that it's stable. In the other limit, if its carbon can also become graphite with no barrier, which may be too easy, the precursor alone first goes on depositing at 200 °C in rev-vdW-DF2. Only bare C atoms and chains become graphite, so any other fragments can jam the face, and delay that by over 100 K. Near or below the simulated amounts of C*, DFT's layers rebuild the face or react, so their saturation is unsure, and a real face may go on reacting.", "rev-vdW-DF2": 323.0, "r²SCAN+rVV10": 323.0, "optB88-vdW": 323.0}]}, {"quantity": "the lowest temperature at which the precursor by itself goes on depositing if its carbon can also become graphite with no barrier, in K", "methods_and_checks": ["Our own mean-field simulations of thermal ALD on one face of the film, every 25 °C from 50 to 650 °C, with rate constants from plane-wave DFT: rev-vdW-DF2's structures and vibrations, and each functional's single points. Doses are 10 Pa of the precursor for 2 s and 100 Pa of each co-reactant for 10 s. optB88-vdW is close kin to rev-vdW-DF2, and RPBE has no dispersion, which can give a molecule a false barrier to landing. The model has only the film's own surface and buries free carbon only where a quantity says so, so it can miss the decomposition that ends a real window. It assumes that by-products never return, so that an uphill cycle can run, that a dose of Si or B limits itself, and that just one layer of a compound film can react in a cycle, and mixes freely. It also assumes that H and a co-reactant's own species don't crowd the precursor's, though in DFT's layers they do. Many windows rest on that, so a note gives rev-vdW-DF2's value with shared crowding where it differs. Each cycle has its own list of steps, whose choice can change a carbon-bearing precursor's growth hundreds of times, and decide whether there is any. A full layer can jam, since a step's products need their whole size in it, which can give a false lack of growth. Growth can be very sensitive to those sizes: making one residue 7% smaller cut one cycle's a hundredfold, and giving fragments that differ only in H their own sizes, in place of one, moved some onsets by over 200 K, in several functionals alike. Growth counts as the film's where it's near its composition, the precursor doesn't go on depositing with its residues, and no one foreign solid stays favoured, with over one atom a nm² of its foreign elements on the face, through all the doses (in unlimited growth, the precursor's) of the last cycle, or of most of the last ones where they swing. One usually is after some dose, so a real film may be impure. Growth doesn't count as self-limited where a longer dose of the precursor, or of a co-reactant with Al or Zn, was found to raise the deposit steeply, to several layers. All four functionals put every checked deposition from a halide, a carbonyl or RuO4 too far uphill, by about half of its enthalpy's mean size, so a lack of growth, or etching, may be false even where they agree. This model missed our pass mark against published processes (70% of each outcome right, and temperatures within 50 K, better than guessing their median and 75% in order). So did an earlier version, whose cases guided its changes. It ran at its own doses, on flat faces, and is fitted to no case, but wasn't built blind to any. Growth counted, self-limited or not, at any temperature that the paper tried, unless one foreign solid stayed favoured. The figures are rev-vdW-DF2's. Its new cases are too few for a pass. Of 6 processes that grew the metal, it grew it in 3, but all of those are just old cases with one more dose. In 6 that grew an oxide or a nitride, it grew no metal, but nothing else either. For 7 precursors, its temperatures of decomposition were a mean 219 K from the published ones (42% of the absolute temperature; +162 K with its sign), or 120 K (23%; +40 K) if their carbon can become graphite, against 85 K for guessing their median. Many of the published ones are only upper bounds, and one is disputed. On the old cases, which are no test of the changes, it grew the metal in 19 of the 24 that did (RPBE in 4, and rev-vdW-DF2 in 2 if every adsorbate crowds every other), and wrongly in 3 of the 11 that didn't. It was off by 78 K (16%; +58 K) in 18 lowest reported temperatures of growth, against 47 K for guessing, and by 267 K (50%; +255 K) in 8 of decomposition, or 126 K (24%; +37 K) with graphite, against 86 K. Temperatures outside 50 to 650 °C count as those ends, and without graphite 9 of the 15 precursors didn't decompose below 650 °C. Most of the processes that grew the metal burn the ligands of Ru, Rh or Ir, and none confirms the model's growth from a chloride, or of a silicide or an aluminide. The model also missed our pass mark on published processes for Co, Cu, Ni, Pt, W and four nitrides, with no silicide or aluminide among them. They were listed beforehand, but the model was then changed after runs on closely related cycles, and a few weren't calculated. In rev-vdW-DF2 it grew the metal in 13 of 15 that did (7 if every adsorbate crowds every other, and 4 in RPBE), though two of those were only a Cu precursor's own decomposition. The count stayed at 13 until more of nitrogen's steps were added, which made it 14, but that came after these results had been seen, so the gain is no test. It grew the metal in just 2 of 12 more that had been set aside as poorer tests. It grew a conducting nitride in 2 of 10 that did, and only from 450 °C. Of 28 that gave an oxide, another nitride or nothing, it wrongly grew the conductor in 11 (4 with that crowding), and nothing in 14. With O₂ or O₃ as the only co-reactant, all 12 processes of Co, Cu, Ni and W really gave oxides, but it gave the metal in 7. It was off by a mean 122 K (23% of the absolute temperature; +89 K with its sign) in 11 lowest reported temperatures of growth, most of all on the nitrides, against 79 K for guessing their median. In 11 temperatures of decomposition, many only bounds and none on Cu or Ni, it was off by 264 K (51%; +264 K), or 135 K (26%; +84 K) with graphite, against 66 K. Those figures count as 650 °C the 2 that didn't grow below that, and the 7 that didn't decompose (1 with graphite)."], "members": [{"member": "Co(CH2CHCH2)(CO)3", "note": "With shared crowding, 423 K. With no Hubbard U, rev-vdW-DF2 forms CoO from its elements with a static energy of -1.58 eV, 32% less in size than r²SCAN+rVV10's -2.33, so it may miss an oxide. The precursor's carbon has no sink in the model's main runs, so any that stays shuts the face, and limits the growth by assumption. A lack of deposition by the precursor alone, or a window's upper end, is therefore no sign that it's stable. In the other limit, if its carbon can also become graphite with no barrier, which may be too easy, the precursor alone first goes on depositing at 100 °C in rev-vdW-DF2. Only bare C atoms and chains become graphite, so any other fragments can jam the face, and delay that by over 100 K. Near or below the simulated amounts of C*, DFT's layers rebuild the face or react, so their saturation is unsure, and a real face may go on reacting.", "rev-vdW-DF2": 373.0, "r²SCAN+rVV10": 423.0, "optB88-vdW": 398.0, "RPBE": 423.0}, {"member": "Co(CO)3(NO)", "note": "No temperature can be given in RPBE. With no Hubbard U, rev-vdW-DF2 forms CoO from its elements with a static energy of -1.58 eV, 32% less in size than r²SCAN+rVV10's -2.33, so it may miss an oxide. The precursor's carbon has no sink in the model's main runs, so any that stays shuts the face, and limits the growth by assumption. A lack of deposition by the precursor alone, or a window's upper end, is therefore no sign that it's stable. Only bare C atoms and chains become graphite, so any other fragments can jam the face, and delay that by over 100 K.", "rev-vdW-DF2": 498.0, "r²SCAN+rVV10": 448.0, "optB88-vdW": 498.0}, {"member": "Co(EtCp)2", "note": "No temperature can be given in RPBE. With shared crowding, 498 K. The precursor's carbon has no sink in the model's main runs, so any that stays shuts the face, and limits the growth by assumption. A lack of deposition by the precursor alone, or a window's upper end, is therefore no sign that it's stable. In the other limit, if its carbon can also become graphite with no barrier, which may be too easy, the precursor alone first goes on depositing at 200 °C in rev-vdW-DF2. Only bare C atoms and chains become graphite, so any other fragments can jam the face, and delay that by over 100 K. Near or below the simulated amounts of C*, DFT's layers rebuild the face or react, so their saturation is unsure, and a real face may go on reacting."}, {"member": "Co(Me-amd)2", "note": "No temperature can be given in RPBE. The precursor's carbon has no sink in the model's main runs, so any that stays shuts the face, and limits the growth by assumption. A lack of deposition by the precursor alone, or a window's upper end, is therefore no sign that it's stable. In the other limit, if its carbon can also become graphite with no barrier, which may be too easy, the precursor alone first goes on depositing at 250 °C in rev-vdW-DF2. Only bare C atoms and chains become graphite, so any other fragments can jam the face, and delay that by over 100 K. Each functional takes free Co(Me-amd)2 at its own lowest spin, with 1 unpaired electron in rev-vdW-DF2, but 3 in r²SCAN+rVV10. On the face they all began from rev-vdW-DF2's spin, so one that favours another may bind it too weakly, by up to several tenths of an eV. Near or below the simulated amounts of C*, DFT's layers rebuild the face or react, so their saturation is unsure, and a real face may go on reacting.", "rev-vdW-DF2": 523.0, "r²SCAN+rVV10": 573.0, "optB88-vdW": 548.0}, {"member": "Co(acac)2", "note": "No temperature can be given in RPBE. With no Hubbard U, rev-vdW-DF2 forms CoO from its elements with a static energy of -1.58 eV, 32% less in size than r²SCAN+rVV10's -2.33, so it may miss an oxide. The precursor's carbon has no sink in the model's main runs, so any that stays shuts the face, and limits the growth by assumption. A lack of deposition by the precursor alone, or a window's upper end, is therefore no sign that it's stable. Only bare C atoms and chains become graphite, so any other fragments can jam the face, and delay that by over 100 K. Each functional takes free Co(acac)2 at its own lowest spin, with 1 unpaired electron in rev-vdW-DF2, but 3 in r²SCAN+rVV10. On the face they all began from rev-vdW-DF2's spin, so one that favours another may bind it too weakly, by up to several tenths of an eV. Near or below the simulated amounts of C*, DFT's layers rebuild the face or react, so their saturation is unsure, and a real face may go on reacting.", "rev-vdW-DF2": 423.0, "optB88-vdW": 423.0}, {"member": "Co(acac)3", "note": "No temperature can be given in RPBE. With no Hubbard U, rev-vdW-DF2 forms CoO from its elements with a static energy of -1.58 eV, 32% less in size than r²SCAN+rVV10's -2.33, so it may miss an oxide. As the precursor lands, a ligand already lets go of much of its hold on the metal, so its binding includes that, and its first barriers aren't those of the whole molecule. Whether a search finds such a form is partly chance, and can make similar precursors' binding differ by over 2 eV. The precursor's carbon has no sink in the model's main runs, so any that stays shuts the face, and limits the growth by assumption. A lack of deposition by the precursor alone, or a window's upper end, is therefore no sign that it's stable. Only bare C atoms and chains become graphite, so any other fragments can jam the face, and delay that by over 100 K. Near or below the simulated amounts of C*, DFT's layers rebuild the face or react, so their saturation is unsure, and a real face may go on reacting.", "rev-vdW-DF2": 448.0, "optB88-vdW": 423.0}, {"member": "Co(iPr-amd)2", "note": "No temperature can be given in RPBE. As the precursor lands, a ligand already lets go of much of its hold on the metal, so its binding includes that, and its first barriers aren't those of the whole molecule. Whether a search finds such a form is partly chance, and can make similar precursors' binding differ by over 2 eV. The precursor's carbon has no sink in the model's main runs, so any that stays shuts the face, and limits the growth by assumption. A lack of deposition by the precursor alone, or a window's upper end, is therefore no sign that it's stable. In the other limit, if its carbon can also become graphite with no barrier, which may be too easy, the precursor alone first goes on depositing at 375 °C in rev-vdW-DF2. Only bare C atoms and chains become graphite, so any other fragments can jam the face, and delay that by over 100 K. Each functional takes free Co(iPr-amd)2 at its own lowest spin, with 1 unpaired electron in rev-vdW-DF2, but 3 in r²SCAN+rVV10 and 3 in RPBE. On the face they all began from rev-vdW-DF2's spin, so one that favours another may bind it too weakly, by up to several tenths of an eV. Near or below the simulated amounts of C*, DFT's layers rebuild the face or react, so their saturation is unsure, and a real face may go on reacting.", "rev-vdW-DF2": 648.0, "optB88-vdW": 648.0}, {"member": "Co(tmeda)Cl2", "note": "No temperature can be given in rev-vdW-DF2, r²SCAN+rVV10, optB88-vdW and RPBE. The precursor's carbon has no sink in the model's main runs, so any that stays shuts the face, and limits the growth by assumption. A lack of deposition by the precursor alone, or a window's upper end, is therefore no sign that it's stable. In the other limit, if its carbon can also become graphite with no barrier, which may be too easy, the precursor alone still stops up to 650 °C in rev-vdW-DF2. Other residues, or fragments that don't reach bare C, can still shut the face, so that is no sign of stability either."}, {"member": "Co2(CO)8", "note": "Perhaps lower in rev-vdW-DF2, r²SCAN+rVV10, optB88-vdW and RPBE. With no Hubbard U, rev-vdW-DF2 forms CoO from its elements with a static energy of -1.58 eV, 32% less in size than r²SCAN+rVV10's -2.33, so it may miss an oxide. The precursor's carbon has no sink in the model's main runs, so any that stays shuts the face, and limits the growth by assumption. A lack of deposition by the precursor alone, or a window's upper end, is therefore no sign that it's stable. In the other limit, if its carbon can also become graphite with no barrier, which may be too easy, the precursor alone first goes on depositing at 50 °C in rev-vdW-DF2. Only bare C atoms and chains become graphite, so any other fragments can jam the face, and delay that by over 100 K.", "rev-vdW-DF2": 323.0, "r²SCAN+rVV10": 323.0, "optB88-vdW": 323.0, "RPBE": 323.0}, {"member": "CoCp(CO)2", "note": "With shared crowding, 523 K. With no Hubbard U, rev-vdW-DF2 forms CoO from its elements with a static energy of -1.58 eV, 32% less in size than r²SCAN+rVV10's -2.33, so it may miss an oxide. The precursor's carbon has no sink in the model's main runs, so any that stays shuts the face, and limits the growth by assumption. A lack of deposition by the precursor alone, or a window's upper end, is therefore no sign that it's stable. Only bare C atoms and chains become graphite, so any other fragments can jam the face, and delay that by over 100 K. Near or below the simulated amounts of C*, DFT's layers rebuild the face or react, so their saturation is unsure, and a real face may go on reacting.", "rev-vdW-DF2": 498.0, "r²SCAN+rVV10": 548.0, "optB88-vdW": 548.0, "RPBE": 548.0}, {"member": "CoCp2", "note": "No temperature can be given in RPBE. With shared crowding, 498 K. The precursor's carbon has no sink in the model's main runs, so any that stays shuts the face, and limits the growth by assumption. A lack of deposition by the precursor alone, or a window's upper end, is therefore no sign that it's stable. In the other limit, if its carbon can also become graphite with no barrier, which may be too easy, the precursor alone first goes on depositing at 200 °C in rev-vdW-DF2. Only bare C atoms and chains become graphite, so any other fragments can jam the face, and delay that by over 100 K. Near or below the simulated amounts of C*, DFT's layers rebuild the face or react, so their saturation is unsure, and a real face may go on reacting.", "r²SCAN+rVV10": 523.0, "optB88-vdW": 523.0}]}, {"quantity": "the width of the film's window of self-limited growth up to 400 °C, in K (25 for each temperature in it)", "methods_and_checks": ["Our own mean-field simulations of thermal ALD on one face of the film, every 25 °C from 50 to 650 °C, with rate constants from plane-wave DFT: rev-vdW-DF2's structures and vibrations, and each functional's single points. Doses are 10 Pa of the precursor for 2 s and 100 Pa of each co-reactant for 10 s. optB88-vdW is close kin to rev-vdW-DF2, and RPBE has no dispersion, which can give a molecule a false barrier to landing. The model has only the film's own surface and buries free carbon only where a quantity says so, so it can miss the decomposition that ends a real window. It assumes that by-products never return, so that an uphill cycle can run, that a dose of Si or B limits itself, and that just one layer of a compound film can react in a cycle, and mixes freely. It also assumes that H and a co-reactant's own species don't crowd the precursor's, though in DFT's layers they do. Many windows rest on that, so a note gives rev-vdW-DF2's value with shared crowding where it differs. Each cycle has its own list of steps, whose choice can change a carbon-bearing precursor's growth hundreds of times, and decide whether there is any. A full layer can jam, since a step's products need their whole size in it, which can give a false lack of growth. Growth can be very sensitive to those sizes: making one residue 7% smaller cut one cycle's a hundredfold, and giving fragments that differ only in H their own sizes, in place of one, moved some onsets by over 200 K, in several functionals alike. Growth counts as the film's where it's near its composition, the precursor doesn't go on depositing with its residues, and no one foreign solid stays favoured, with over one atom a nm² of its foreign elements on the face, through all the doses (in unlimited growth, the precursor's) of the last cycle, or of most of the last ones where they swing. One usually is after some dose, so a real film may be impure. Growth doesn't count as self-limited where a longer dose of the precursor, or of a co-reactant with Al or Zn, was found to raise the deposit steeply, to several layers. All four functionals put every checked deposition from a halide, a carbonyl or RuO4 too far uphill, by about half of its enthalpy's mean size, so a lack of growth, or etching, may be false even where they agree. This model missed our pass mark against published processes (70% of each outcome right, and temperatures within 50 K, better than guessing their median and 75% in order). So did an earlier version, whose cases guided its changes. It ran at its own doses, on flat faces, and is fitted to no case, but wasn't built blind to any. Growth counted, self-limited or not, at any temperature that the paper tried, unless one foreign solid stayed favoured. The figures are rev-vdW-DF2's. Its new cases are too few for a pass. Of 6 processes that grew the metal, it grew it in 3, but all of those are just old cases with one more dose. In 6 that grew an oxide or a nitride, it grew no metal, but nothing else either. For 7 precursors, its temperatures of decomposition were a mean 219 K from the published ones (42% of the absolute temperature; +162 K with its sign), or 120 K (23%; +40 K) if their carbon can become graphite, against 85 K for guessing their median. Many of the published ones are only upper bounds, and one is disputed. On the old cases, which are no test of the changes, it grew the metal in 19 of the 24 that did (RPBE in 4, and rev-vdW-DF2 in 2 if every adsorbate crowds every other), and wrongly in 3 of the 11 that didn't. It was off by 78 K (16%; +58 K) in 18 lowest reported temperatures of growth, against 47 K for guessing, and by 267 K (50%; +255 K) in 8 of decomposition, or 126 K (24%; +37 K) with graphite, against 86 K. Temperatures outside 50 to 650 °C count as those ends, and without graphite 9 of the 15 precursors didn't decompose below 650 °C. Most of the processes that grew the metal burn the ligands of Ru, Rh or Ir, and none confirms the model's growth from a chloride, or of a silicide or an aluminide. The model also missed our pass mark on published processes for Co, Cu, Ni, Pt, W and four nitrides, with no silicide or aluminide among them. They were listed beforehand, but the model was then changed after runs on closely related cycles, and a few weren't calculated. In rev-vdW-DF2 it grew the metal in 13 of 15 that did (7 if every adsorbate crowds every other, and 4 in RPBE), though two of those were only a Cu precursor's own decomposition. The count stayed at 13 until more of nitrogen's steps were added, which made it 14, but that came after these results had been seen, so the gain is no test. It grew the metal in just 2 of 12 more that had been set aside as poorer tests. It grew a conducting nitride in 2 of 10 that did, and only from 450 °C. Of 28 that gave an oxide, another nitride or nothing, it wrongly grew the conductor in 11 (4 with that crowding), and nothing in 14. With O₂ or O₃ as the only co-reactant, all 12 processes of Co, Cu, Ni and W really gave oxides, but it gave the metal in 7. It was off by a mean 122 K (23% of the absolute temperature; +89 K with its sign) in 11 lowest reported temperatures of growth, most of all on the nitrides, against 79 K for guessing their median. In 11 temperatures of decomposition, many only bounds and none on Cu or Ni, it was off by 264 K (51%; +264 K), or 135 K (26%; +84 K) with graphite, against 66 K. Those figures count as 650 °C the 2 that didn't grow below that, and the 7 that didn't decompose (1 with graphite)."], "members": [{"member": "Co(CH2CHCH2)(CO)3", "note": "With shared crowding, 250 K. The precursor's own deposition leaves 0 K of rev-vdW-DF2's window if its carbon can also become graphite with no barrier. At 350 °C rev-vdW-DF2 favours solid C after Co(CH2CHCH2)(CO)3, by 1.08 eV an atom; and C after CH3CH2I, by 1.12 eV an atom. The model keeps such atoms on top, for another dose to remove, so a real film may be less pure, or that solid. With no Hubbard U, rev-vdW-DF2 forms CoO from its elements with a static energy of -1.58 eV, 32% less in size than r²SCAN+rVV10's -2.33, so it may miss an oxide. The precursor's carbon has no sink in the model's main runs, so any that stays shuts the face, and limits the growth by assumption. A lack of deposition by the precursor alone, or a window's upper end, is therefore no sign that it's stable. In the other limit, if its carbon can also become graphite with no barrier, which may be too easy, the precursor alone first goes on depositing at 100 °C in rev-vdW-DF2. Only bare C atoms and chains become graphite, so any other fragments can jam the face, and delay that by over 100 K. Near or below the simulated amounts of C*, DFT's layers rebuild the face or react, so their saturation is unsure, and a real face may go on reacting.", "rev-vdW-DF2": 125.0, "r²SCAN+rVV10": 0.0}, {"member": "Co(CO)3(NO)", "note": "At 250 °C rev-vdW-DF2 favours solid CoN (which is unstable to its elements at 300 °C, and so stands for an impure film) after Co(CO)3(NO), by 0.20 eV an atom; and CoN (which is unstable to its elements at 300 °C, and so stands for an impure film) after CH3CH2I, by 0.13 eV an atom. The model keeps such atoms on top, for another dose to remove, so a real film may be less pure, or that solid. With no Hubbard U, rev-vdW-DF2 forms CoO from its elements with a static energy of -1.58 eV, 32% less in size than r²SCAN+rVV10's -2.33, so it may miss an oxide. The precursor's carbon has no sink in the model's main runs, so any that stays shuts the face, and limits the growth by assumption. A lack of deposition by the precursor alone, or a window's upper end, is therefore no sign that it's stable. Only bare C atoms and chains become graphite, so any other fragments can jam the face, and delay that by over 100 K. Growth counts as self-limited at 250 °C in rev-vdW-DF2, though it's unlimited at a lower temperature. Only thresholds tell the two apart, so it may still rise in step with the dose.", "rev-vdW-DF2": 25.0, "r²SCAN+rVV10": 0.0, "optB88-vdW": 0.0}, {"member": "Co(EtCp)2", "note": "With shared crowding, 50 K. The precursor's own deposition leaves 0 K of rev-vdW-DF2's window if its carbon can also become graphite with no barrier. At 350 °C rev-vdW-DF2 favours solid C after Co(EtCp)2, by 0.90 eV an atom; and C after CH3CH2I, by 0.97 eV an atom. The model keeps such atoms on top, for another dose to remove, so a real film may be less pure, or that solid. The precursor's carbon has no sink in the model's main runs, so any that stays shuts the face, and limits the growth by assumption. A lack of deposition by the precursor alone, or a window's upper end, is therefore no sign that it's stable. In the other limit, if its carbon can also become graphite with no barrier, which may be too easy, the precursor alone first goes on depositing at 200 °C in rev-vdW-DF2. Only bare C atoms and chains become graphite, so any other fragments can jam the face, and delay that by over 100 K. Up to 400 °C the film is etched as CoI2 in only some functionals (325 to 350 °C in r²SCAN+rVV10; 350 to 400 °C in RPBE), so that may be their error. Near or below the simulated amounts of C*, DFT's layers rebuild the face or react, so their saturation is unsure, and a real face may go on reacting.", "rev-vdW-DF2": 125.0, "r²SCAN+rVV10": 50.0, "RPBE": 0.0}, {"member": "Co(Me-amd)2", "note": "With shared crowding, 0 K. The precursor's own deposition leaves 0 K of rev-vdW-DF2's window if its carbon can also become graphite with no barrier. At 350 °C rev-vdW-DF2 favours solid C after Co(Me-amd)2, by 0.81 eV an atom; and C after CH3CH2I, by 1.05 eV an atom. The model keeps such atoms on top, for another dose to remove, so a real film may be less pure, or that solid. The precursor's carbon has no sink in the model's main runs, so any that stays shuts the face, and limits the growth by assumption. A lack of deposition by the precursor alone, or a window's upper end, is therefore no sign that it's stable. In the other limit, if its carbon can also become graphite with no barrier, which may be too easy, the precursor alone first goes on depositing at 250 °C in rev-vdW-DF2. Only bare C atoms and chains become graphite, so any other fragments can jam the face, and delay that by over 100 K. Each functional takes free Co(Me-amd)2 at its own lowest spin, with 1 unpaired electron in rev-vdW-DF2, but 3 in r²SCAN+rVV10. On the face they all began from rev-vdW-DF2's spin, so one that favours another may bind it too weakly, by up to several tenths of an eV. Up to 400 °C the film is etched as CoI2 in only some functionals (350 to 400 °C in RPBE), so that may be their error. Near or below the simulated amounts of C*, DFT's layers rebuild the face or react, so their saturation is unsure, and a real face may go on reacting.", "rev-vdW-DF2": 125.0, "r²SCAN+rVV10": 125.0, "optB88-vdW": 100.0, "RPBE": 0.0}, {"member": "Co(acac)2", "note": "With shared crowding, 75 K. The precursor's own deposition leaves 0 K of rev-vdW-DF2's window if its carbon can also become graphite with no barrier. At 350 °C rev-vdW-DF2 favours solid C after Co(acac)2, by 0.82 eV an atom; and C after CH3CH2I, by 1.04 eV an atom. The model keeps such atoms on top, for another dose to remove, so a real film may be less pure, or that solid. With no Hubbard U, rev-vdW-DF2 forms CoO from its elements with a static energy of -1.58 eV, 32% less in size than r²SCAN+rVV10's -2.33, so it may miss an oxide. The precursor's carbon has no sink in the model's main runs, so any that stays shuts the face, and limits the growth by assumption. A lack of deposition by the precursor alone, or a window's upper end, is therefore no sign that it's stable. Only bare C atoms and chains become graphite, so any other fragments can jam the face, and delay that by over 100 K. Each functional takes free Co(acac)2 at its own lowest spin, with 1 unpaired electron in rev-vdW-DF2, but 3 in r²SCAN+rVV10. On the face they all began from rev-vdW-DF2's spin, so one that favours another may bind it too weakly, by up to several tenths of an eV. Up to 400 °C the film is etched as CoI2 in only some functionals (350 to 400 °C in RPBE), so that may be their error. Near or below the simulated amounts of C*, DFT's layers rebuild the face or react, so their saturation is unsure, and a real face may go on reacting.", "rev-vdW-DF2": 125.0, "r²SCAN+rVV10": 75.0, "RPBE": 0.0}, {"member": "Co(acac)3", "note": "With shared crowding, 25 K. The precursor's own deposition leaves 0 K of rev-vdW-DF2's window if its carbon can also become graphite with no barrier. At 350 °C rev-vdW-DF2 favours solid C after Co(acac)3, by 0.74 eV an atom; and C after CH3CH2I, by 1.00 eV an atom. The model keeps such atoms on top, for another dose to remove, so a real film may be less pure, or that solid. With no Hubbard U, rev-vdW-DF2 forms CoO from its elements with a static energy of -1.58 eV, 32% less in size than r²SCAN+rVV10's -2.33, so it may miss an oxide. As the precursor lands, a ligand already lets go of much of its hold on the metal, so its binding includes that, and its first barriers aren't those of the whole molecule. Whether a search finds such a form is partly chance, and can make similar precursors' binding differ by over 2 eV. The precursor's carbon has no sink in the model's main runs, so any that stays shuts the face, and limits the growth by assumption. A lack of deposition by the precursor alone, or a window's upper end, is therefore no sign that it's stable. Only bare C atoms and chains become graphite, so any other fragments can jam the face, and delay that by over 100 K. Up to 400 °C the film is etched as CoI2 in only some functionals (350 to 400 °C in RPBE), so that may be their error. Near or below the simulated amounts of C*, DFT's layers rebuild the face or react, so their saturation is unsure, and a real face may go on reacting.", "rev-vdW-DF2": 125.0, "r²SCAN+rVV10": 50.0, "RPBE": 0.0}, {"member": "Co(iPr-amd)2", "note": "With shared crowding, 0 K. The precursor's own deposition leaves 75 K of rev-vdW-DF2's window if its carbon can also become graphite with no barrier. At 350 °C rev-vdW-DF2 favours solid C after Co(iPr-amd)2, by 0.70 eV an atom; and C after CH3CH2I, by 0.96 eV an atom. The model keeps such atoms on top, for another dose to remove, so a real film may be less pure, or that solid. As the precursor lands, a ligand already lets go of much of its hold on the metal, so its binding includes that, and its first barriers aren't those of the whole molecule. Whether a search finds such a form is partly chance, and can make similar precursors' binding differ by over 2 eV. The precursor's carbon has no sink in the model's main runs, so any that stays shuts the face, and limits the growth by assumption. A lack of deposition by the precursor alone, or a window's upper end, is therefore no sign that it's stable. In the other limit, if its carbon can also become graphite with no barrier, which may be too easy, the precursor alone first goes on depositing at 375 °C in rev-vdW-DF2. Only bare C atoms and chains become graphite, so any other fragments can jam the face, and delay that by over 100 K. Each functional takes free Co(iPr-amd)2 at its own lowest spin, with 1 unpaired electron in rev-vdW-DF2, but 3 in r²SCAN+rVV10 and 3 in RPBE. On the face they all began from rev-vdW-DF2's spin, so one that favours another may bind it too weakly, by up to several tenths of an eV. Up to 400 °C the film is etched as CoI2 in only some functionals (350 to 400 °C in RPBE), so that may be their error. Near or below the simulated amounts of C*, DFT's layers rebuild the face or react, so their saturation is unsure, and a real face may go on reacting.", "rev-vdW-DF2": 125.0, "r²SCAN+rVV10": 125.0, "optB88-vdW": 200.0, "RPBE": 0.0}, {"member": "Co(tmeda)Cl2", "note": "With shared crowding, 25 K. At 375 °C rev-vdW-DF2 favours solid C after CH3CH2I, by 0.77 eV an atom. The model keeps such atoms on top, for another dose to remove, so a real film may be less pure, or that solid. The precursor's carbon has no sink in the model's main runs, so any that stays shuts the face, and limits the growth by assumption. A lack of deposition by the precursor alone, or a window's upper end, is therefore no sign that it's stable. In the other limit, if its carbon can also become graphite with no barrier, which may be too easy, the precursor alone still stops up to 650 °C in rev-vdW-DF2. Other residues, or fragments that don't reach bare C, can still shut the face, so that is no sign of stability either. Up to 400 °C the film is etched as CoI2 in only some functionals (375 to 400 °C in r²SCAN+rVV10; 375 to 400 °C in RPBE), so that may be their error.", "rev-vdW-DF2": 100.0, "r²SCAN+rVV10": 0.0, "optB88-vdW": 100.0, "RPBE": 0.0}, {"member": "Co2(CO)8", "note": "With no Hubbard U, rev-vdW-DF2 forms CoO from its elements with a static energy of -1.58 eV, 32% less in size than r²SCAN+rVV10's -2.33, so it may miss an oxide. The precursor's carbon has no sink in the model's main runs, so any that stays shuts the face, and limits the growth by assumption. A lack of deposition by the precursor alone, or a window's upper end, is therefore no sign that it's stable. In the other limit, if its carbon can also become graphite with no barrier, which may be too easy, the precursor alone first goes on depositing at 50 °C in rev-vdW-DF2. Only bare C atoms and chains become graphite, so any other fragments can jam the face, and delay that by over 100 K.", "rev-vdW-DF2": 0.0, "r²SCAN+rVV10": 0.0, "optB88-vdW": 0.0, "RPBE": 0.0}, {"member": "CoCl2", "note": "With shared crowding, 25 K. At 250 °C rev-vdW-DF2 favours solid CoCl2 after CoCl2, by 0.04 eV an atom. The model keeps such atoms on top, for another dose to remove, so a real film may be less pure, or that solid. For this halide the functionals may err downhill. rev-vdW-DF2's enthalpy of 1/2 [CoCl2]2(g) → Co(s) + Cl2(g) at 25 °C is 0.99 eV, 40% under ωB97M-V's 1.66 (which uses the metal's measured sublimation), and optB88-vdW's is near it. So their growth, above all by the precursor alone, may be false or begin too cold. The model doesn't let it, so any growth there may be false.", "r²SCAN+rVV10": 50.0, "RPBE": 0.0}, {"member": "CoCp(CO)2", "note": "With shared crowding, 125 K. The precursor's own deposition leaves 0 K of rev-vdW-DF2's window if its carbon can also become graphite with no barrier. At 375 °C rev-vdW-DF2 favours solid C after CoCp(CO)2, by 1.15 eV an atom; and C after CH3CH2I, by 1.20 eV an atom. The model keeps such atoms on top, for another dose to remove, so a real film may be less pure, or that solid. With no Hubbard U, rev-vdW-DF2 forms CoO from its elements with a static energy of -1.58 eV, 32% less in size than r²SCAN+rVV10's -2.33, so it may miss an oxide. The precursor's carbon has no sink in the model's main runs, so any that stays shuts the face, and limits the growth by assumption. A lack of deposition by the precursor alone, or a window's upper end, is therefore no sign that it's stable. Only bare C atoms and chains become graphite, so any other fragments can jam the face, and delay that by over 100 K. Near or below the simulated amounts of C*, DFT's layers rebuild the face or react, so their saturation is unsure, and a real face may go on reacting.", "rev-vdW-DF2": 100.0, "optB88-vdW": 75.0, "RPBE": 0.0}, {"member": "CoCp2", "note": "With shared crowding, 125 K. The precursor's own deposition leaves 0 K of rev-vdW-DF2's window if its carbon can also become graphite with no barrier. At 375 °C rev-vdW-DF2 favours solid C after CoCp2, by 1.12 eV an atom; and C after CH3CH2I, by 1.17 eV an atom. The model keeps such atoms on top, for another dose to remove, so a real film may be less pure, or that solid. The precursor's carbon has no sink in the model's main runs, so any that stays shuts the face, and limits the growth by assumption. A lack of deposition by the precursor alone, or a window's upper end, is therefore no sign that it's stable. In the other limit, if its carbon can also become graphite with no barrier, which may be too easy, the precursor alone first goes on depositing at 200 °C in rev-vdW-DF2. Only bare C atoms and chains become graphite, so any other fragments can jam the face, and delay that by over 100 K. Up to 400 °C the film is etched as CoI2 in only some functionals (375 to 400 °C in RPBE), so that may be their error. Near or below the simulated amounts of C*, DFT's layers rebuild the face or react, so their saturation is unsure, and a real face may go on reacting.", "rev-vdW-DF2": 100.0, "r²SCAN+rVV10": 200.0, "optB88-vdW": 75.0, "RPBE": 0.0}, {"member": "CoH(PF3)4", "note": "Growth counts as self-limited at 500 to 575 °C in rev-vdW-DF2, though it's unlimited at a lower temperature. Only thresholds tell the two apart, so it may still rise in step with the dose. Up to 400 °C the film is etched as CoI2 in only some functionals (350 to 400 °C in RPBE), so that may be their error.", "rev-vdW-DF2": 0.0, "r²SCAN+rVV10": 0.0, "optB88-vdW": 0.0, "RPBE": 0.0}]}]}